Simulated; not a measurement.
{"subject": "Segregation of Ni to the Σ5 (210)[001] symmetric tilt boundary of Ag (fcc)", "series": ["Guests at the Σ5 (210)[001] symmetric tilt boundary of Ag (fcc), in which the guest changes", "Ni at the grain boundaries of Ag (fcc), in which the boundary changes", "Ni at the Σ5 (210)[001] symmetric tilt boundary of fcc metals, in which the host changes"], "method": "Plane-wave PAW r²SCAN, at a cutoff of 480 eV, with no spin–orbit coupling, zero-point energy or entropy. The periodic cell has 116 sites and one guest for every 0.75 nm² of the boundary, 8.2 Å from its images. Its size is fixed, and its second boundary, whose atoms are held, is 13.6 Å away. The learned potential PET-MAD proposed forms at the boundary from 32 starts. r²SCAN relaxed 8 of those forms, mostly the likeliest to be lowest. The perfect crystal, in a cell of 108 sites, was searched likewise. The starts had the guest both on sites and in holes, and an atom that it replaces goes to the perfect crystal. The boundary has more symmetry than the whole cell, so some of the forms that were relaxed may be near copies. Only the lowest of any that match is listed. A guest beside a vacancy wasn't tried, and a large one may lie lower there. Relaxations ran to 0.015 eV/Å, looser than the program's default, on 5 k-points with a Gaussian smearing of 0.25 eV. Each energy is a single point on 27 k-points, at a smearing of 0.15 eV, with a search for lower electronic states, extrapolated to no smearing. In those the program solves a few k-points and interpolates to the rest, which isn't its default, and the search's trials take a coarser mesh. The other cells' meshes are about as dense. The other methods are such single points on r²SCAN's lowest structures, scaled to their own volume of Ag: PBEsol (360 eV, lengths × 0.9869) and RPBE (360 eV, lengths × 1.0255). Neighbours are an element's atoms up to 1.25 times as far as its nearest. A segregation energy is a form's energy less that of the guest's lowest form in the perfect crystal, so a negative one means that the boundary binds it. Whether the guest would dissolve or precipitate isn't tested.", "known_errors": "In our tests on 14 cases in metals, twice the area moved the lowest segregation energy by 0.04 eV on average (6% of the mean size, and at most 0.20 eV), and the change in the work of separation by 0.05 eV on average (5% of the mean size, and at most 0.39 eV). Harder searches on other potentials found a form over 0.05 eV lower, in the bulk or at the boundary, in none of 40 random cases, and on the faces in 1 of 40.", "lab_check": "This sort missed its lab check, of segregation energies in metals. Differences between guests' enthalpies in one metal were off by 0.43 eV, or 139% of their measured size. The median of three of our higher-energy boundaries stood for a polycrystal. Ours is the lowest site's energy at 0 K, while a measurement is made hot, and averages over many sites.", "clean_boundary": {"method": "r²SCAN", "crystal": "fcc", "sigma": 5, "disorientation_deg": 36.87, "energy_J_m2": 0.581, "excess_volume_A": 0.32, "work_of_separation_J_m2": 1.65, "roomiest_hole_radius_A": 2.2, "roomiest_hole_radius_in_the_bulk_A": 2.05, "repeat_in_coincidence_cells": 4, "found_by": "A search of 2,314 trials on interatomic potentials, ranked by the learned PET-MAD, varied the grains' slide, the boundary's number of atoms and its repeat, at the crystal's composition. r²SCAN relaxed the lowest candidates, and this is the lowest of those that ended soundly, or the simplest that ties with it. Another form lies within 3% of its energy."}, "in_the_perfect_crystal": [{"form": "in place of Ag", "r²SCAN": {"site_without_the_guest": {"neighbours": "12 Ag at a mean 2.90 Å", "Voronoi_volume_A3": 17.3}, "guest_to_neighbours_A": {"Ag": [2.84, 2.84, 2.84, 2.84, 2.84, 2.84, 2.84, 2.84, 2.84, 2.84, 2.84, 2.84]}, "guest_Voronoi_volume_A3": 16.2, "largest_move_of_the_host_A": 0.06, "guest_Bader_charge_e": 0.05, "guest_Hirshfeld_moment_muB": 0.0}, "PBEsol": {"guest_Hirshfeld_moment_muB": 0.0}, "RPBE": {"guest_Hirshfeld_moment_muB": 0.0}}], "at_the_boundary": [{"form": "in place of Ag, 0.6 Å from the plane (the tightest site)", "r²SCAN": {"site_without_the_guest": {"neighbours": "10 Ag at a mean 2.81 Å", "Voronoi_volume_A3": 16.9}, "guest_to_neighbours_A": {"Ag": [2.57, 2.62, 2.62, 2.64, 2.64, 2.66, 2.66, 2.75, 2.75, 2.92]}, "guest_Voronoi_volume_A3": 14.6, "largest_move_of_the_host_A": 0.28, "guest_Bader_charge_e": 0.01, "guest_Hirshfeld_moment_muB": 0.0, "segregation_energy_eV": -0.29}, "PBEsol": {"guest_Hirshfeld_moment_muB": 0.0}, "RPBE": {"guest_Hirshfeld_moment_muB": 0.0}}, {"form": "in place of Ag, 2.5 Å from the plane", "r²SCAN": {"site_without_the_guest": {"neighbours": "10 Ag at a mean 2.81 Å", "Voronoi_volume_A3": 16.9}, "guest_to_neighbours_A": {"Ag": [2.61, 2.61, 2.66, 2.69, 2.69, 2.7, 2.81, 2.82, 2.83, 2.83]}, "guest_Voronoi_volume_A3": 15.5, "largest_move_of_the_host_A": 0.12, "guest_Bader_charge_e": 0.03, "guest_Hirshfeld_moment_muB": 0.0, "segregation_energy_eV": -0.2}}, {"form": "interstitial, 1.0 Å from the plane", "r²SCAN": {"nearest_site_of_the_clean_cell_A": 2.09, "guest_to_neighbours_A": {"Ag": [2.47, 2.52, 2.52, 2.63, 2.63, 2.64, 2.66, 2.67, 2.67]}, "guest_Voronoi_volume_A3": 13.8, "largest_move_of_the_host_A": 0.38, "guest_Bader_charge_e": 0.0, "guest_Hirshfeld_moment_muB": 0.0, "segregation_energy_eV": -0.16}}, {"form": "in place of Ag, 3.2 Å from the plane", "r²SCAN": {"site_without_the_guest": {"neighbours": "12 Ag at a mean 2.90 Å", "Voronoi_volume_A3": 17.2}, "guest_to_neighbours_A": {"Ag": [2.72, 2.78, 2.79, 2.81, 2.81, 2.82, 2.82, 2.82, 2.85, 2.9, 2.91, 2.96]}, "guest_Voronoi_volume_A3": 16.0, "largest_move_of_the_host_A": 0.13, "guest_Bader_charge_e": 0.06, "guest_Hirshfeld_moment_muB": 0.0, "segregation_energy_eV": -0.03}}, {"form": "in place of Ag, 2.2 Å from the plane", "r²SCAN": {"site_without_the_guest": {"neighbours": "12 Ag at a mean 2.94 Å", "Voronoi_volume_A3": 17.9}, "guest_to_neighbours_A": {"Ag": [2.63, 2.63, 2.67, 2.69, 2.71, 2.72, 2.77, 2.79, 2.79, 3.03]}, "guest_Voronoi_volume_A3": 15.4, "largest_move_of_the_host_A": 0.47, "guest_Bader_charge_e": 0.04, "guest_Hirshfeld_moment_muB": 0.0, "segregation_energy_eV": -0.03}}, {"form": "in place of Ag, 0.2 Å from the plane (the roomiest site)", "r²SCAN": {"site_without_the_guest": {"neighbours": "12 Ag at a mean 3.05 Å", "Voronoi_volume_A3": 19.9}, "guest_off_that_site_A": 0.66, "guest_to_neighbours_A": {"Ag": [2.65, 2.67, 2.69, 2.71, 2.72, 2.73, 2.74, 2.77, 2.77]}, "guest_Voronoi_volume_A3": 16.6, "largest_move_of_the_host_A": 0.49, "guest_Bader_charge_e": 0.04, "guest_Hirshfeld_moment_muB": 0.0, "segregation_energy_eV": 0.24}}], "lowest_form": {"segregation_energy_eV": {"r²SCAN": -0.29, "PBEsol": -0.29, "RPBE": -0.26}, "agreement": "The methods agree on the sign. In r²SCAN, PBEsol and RPBE the boundary binds the guest. They span 0.03 eV, or 10% of the largest."}, "cohesion": {"method": "The cell is parted at the weakest cut that was found for the clean boundary (others may be as weak) by 13 Å of vacuum, with a dipole correction, and relaxed. The change in the work of separation is the guest's energy on the faces less that in its lowest form at the boundary (Rice and Wang's measure), so a positive one strengthens it and a negative one embrittles it. This is ideal brittle parting, with no plasticity, and it matters only as far as the guest gathers there. r²SCAN relaxed 4 of the potential's forms on the faces.", "lab_check": "This sort passed its lab check, of the sign of a guest's effect on cohesion in metals. Most of those measurements are loose, and the size of the change is unchecked.", "with_the_guest_in_its_lowest_form_on_or_just_under_either_face": {"form": "in place of Ag, 2.6 Å beneath the outermost plane of a face", "r²SCAN": {"site_without_the_guest": {"neighbours": "12 Ag at a mean 2.89 Å", "Voronoi_volume_A3": 17.1}, "guest_to_neighbours_A": {"Ag": [2.63, 2.78, 2.78, 2.79, 2.81, 2.81, 2.81, 2.84, 2.86, 2.87, 2.97, 2.98]}, "guest_Voronoi_volume_A3": 15.9, "largest_move_of_the_host_A": 0.13, "guest_Bader_charge_e": 0.08, "guest_Hirshfeld_moment_muB": 0.0, "change_in_work_function_eV": -0.01, "segregation_energy_eV": -0.09}, "PBEsol": {"guest_Hirshfeld_moment_muB": 0.0}, "RPBE": {"guest_Hirshfeld_moment_muB": 0.0}, "change_in_work_of_separation_eV_per_guest": {"r²SCAN": 0.2, "PBEsol": 0.22, "RPBE": 0.18}, "at_this_coverage": {"r²SCAN": {"J_m2": 0.04, "percent_of_the_clean_work": 2.6}}, "agreement": "The methods agree on the sign. In r²SCAN, PBEsol and RPBE it raises the work of separation of the boundary. They span 0.04 eV, or 18% of the largest."}, "with_the_guest_left_where_that_cut_finds_it": {"form": "0.5 Å beyond the outermost plane of a face, with one Ag site left empty on the other face", "r²SCAN": {"site_without_the_guest": {"neighbours": "6 Ag at a mean 2.82 Å"}, "guest_to_neighbours_A": {"Ag": [2.52, 2.6, 2.61, 2.66, 2.7, 2.7]}, "largest_move_of_the_host_A": 0.16, "guest_Bader_charge_e": 0.09, "guest_Hirshfeld_moment_muB": 0.91, "change_in_work_function_eV": 0.13, "segregation_energy_eV": 0.36}, "PBEsol": {"guest_Hirshfeld_moment_muB": 0.0}, "RPBE": {"guest_Hirshfeld_moment_muB": 0.23}, "change_in_work_of_separation_eV_per_guest": {"r²SCAN": 0.65, "PBEsol": 0.74, "RPBE": 0.68}, "at_this_coverage": {"r²SCAN": {"J_m2": 0.14, "percent_of_the_clean_work": 8.4}}, "agreement": "The methods agree on the sign. In r²SCAN, PBEsol and RPBE it raises the work of this parting, which isn't the easiest. They span 0.09 eV, or 12% of the largest."}}, "structure": {"about": "The lowest form at the boundary, relaxed in r²SCAN, in Å, from the guest outwards. The boundary is normal to z.", "cell": [[8.21, 0.0, 0.0], [0.0, 9.179, 0.0], [0.0, 0.0, 27.25]], "atoms": "Ni 0.00 0.00 0.00; Ag 0.00 1.75 1.89; Ag -0.02 -2.59 -0.38; Ag 0.00 0.94 -2.45; Ag -2.35 -0.12 1.18; Ag 2.36 -0.12 1.18; Ag 2.02 -0.90 -1.47; Ag -2.03 -0.89 -1.47; Ag 1.88 1.93 -0.54; Ag -1.89 1.92 -0.55; Ag 0.00 -0.91 2.77; Ag 0.00 -1.88 -3.26; Ag 1.99 -2.74 2.04; Ag -1.99 -2.75 2.04; Ag -0.01 3.83 -1.47; Ag -2.08 0.87 3.79; Ag 2.09 0.87 3.79; Ag 0.01 4.42 1.26; Ag -4.10 -2.21 -0.01; Ag -2.07 -0.02 -4.21; Ag 2.06 -0.02 -4.22; Ag 4.10 0.83 -2.30; Ag 1.99 2.76 -3.35; Ag -2.00 2.75 -3.36; Ag 2.10 -3.64 -2.29; Ag -2.11 -3.64 -2.30; Ag -4.10 2.15 1.47; Ag -2.09 3.58 2.91; Ag 2.09 3.58 2.92; Ag -2.62 4.49 0.28; Ag 2.66 4.48 0.30; Ag -4.10 -1.06 3.05; Ag 0.00 -3.71 3.88; Ag 0.00 2.68 4.69; Ag 0.00 1.82 -5.19; Ag 2.02 -1.88 4.78; Ag -2.02 -1.88 4.78; Ag 4.10 -1.86 -3.22; Ag 0.00 -0.05 5.65; Ag -4.10 3.50 -1.73; Ag -0.01 -0.95 -6.03; Ag 2.05 -2.77 -5.10; Ag -2.06 -2.77 -5.12; Ag -0.01 -4.57 -4.24; Ag 4.10 -3.77 3.77; Ag -4.10 2.66 4.70; Ag 4.09 1.83 -5.12; Ag -4.10 -0.05 5.71; Ag 2.05 1.77 6.56; Ag -2.05 1.77 6.57; Ag 0.01 -2.82 6.62; Ag -2.07 0.89 -6.96; Ag 2.06 0.88 -7.00; Ag -4.10 -0.95 -6.04; Ag 2.05 3.66 -6.10; Ag -2.05 3.66 -6.11; Ag 4.10 -4.58 -4.29; Ag -2.06 4.52 5.65; Ag 2.06 4.53 5.67; Ag 2.05 -0.97 7.53; Ag -2.05 -0.97 7.54; Ag 0.00 -3.70 -7.01; Ag 4.10 -2.81 6.57; Ag -0.01 3.60 7.47; Ag 2.05 -1.89 -7.85; Ag 0.01 2.73 -7.93; Ag -2.05 -1.89 -7.91; Ag 0.00 0.86 8.45; Ag -0.05 -0.04 -8.79; Ag 4.10 -3.69 -7.03; Ag -4.10 3.60 7.48; Ag 4.09 2.72 -7.91; Ag -2.06 -3.73 8.40; Ag 4.10 0.86 8.46; Ag 2.06 -3.74 8.45; Ag 0.01 -1.89 9.37; Ag -4.07 -0.05 -8.79; Ag 2.05 2.68 9.29; Ag -2.05 2.67 9.35; Ag -2.06 1.76 -9.72; Ag -2.06 4.56 -8.87; Ag 2.05 1.84 -9.82; Ag 2.05 4.57 -8.90; Ag 0.05 -2.82 -9.82; Ag 4.09 -1.89 9.35; Ag -2.06 -0.05 10.31; Ag 2.05 -0.04 10.32; Ag 2.05 -0.84 -10.46; Ag -2.05 -1.06 -10.69; Ag 4.05 -2.81 -9.82; Ag -0.05 4.53 10.23; Ag 0.02 3.61 -10.67; Ag 0.05 1.76 11.26; Ag -0.09 0.75 -11.60; Ag -2.06 -2.84 11.16; Ag 2.05 -2.76 11.26; Ag -4.06 4.52 10.23; Ag 4.07 3.61 -10.67; Ag 4.05 1.76 11.26; Ag 0.02 -0.99 12.11; Ag -4.02 0.74 -11.61; Ag -2.05 -3.75 -11.62; Ag 0.53 -1.85 -12.46; Ag 2.05 3.74 11.89; Ag -2.05 3.52 12.13; Ag 4.07 -0.99 12.10; Ag -2.06 2.79 -12.35; Ag 2.04 -4.24 -12.13; Ag 3.55 -1.85 -12.47; Ag -2.05 0.84 13.05; Ag -0.09 -3.84 13.04; Ag 0.53 2.74 -13.35; Ag 2.04 0.35 13.57; Ag -2.06 -1.80 -13.47; Ag 3.55 2.74 -13.34; Ag -4.02 -3.85 13.05"}, "run_times": ["relaxations with the learned potential PET-MAD, which propose the guest's sites, 3 runs (108 to 116 atoms): 95 to 175 s each on 16 vCPUs (AMD EPYC).", "r²SCAN relaxation, 9 runs (108 to 116 atoms): 84 to 341 s each on 8 vCPUs (AMD EPYC).", "r²SCAN relaxation, in which at least one calculation stopped for want of memory: 371 s on 8 vCPUs (AMD EPYC).", "r²SCAN relaxation, 14 runs (109 to 117 atoms): 137 to 809 s each on 16 vCPUs (AMD EPYC).", "r²SCAN single point, with a search for lower electronic states, in the DFT code, 5 runs (108 to 116 atoms): 37 to 46 s each on one H100.", "PBEsol stresses of the perfect crystal, for its lattice, in the DFT code (1 atoms): 7 s on 16 vCPUs (AMD EPYC).", "PBEsol single point, with a search for lower electronic states, in the DFT code (108 atoms): 24 s on one H100.", "PBEsol single point, with a search for lower electronic states, in the DFT code, 6 runs (108 to 116 atoms): 20 to 32 s each on one H200.", "RPBE stresses of the perfect crystal, for its lattice, in the DFT code (1 atoms): 5 s on 16 vCPUs (AMD EPYC).", "RPBE single point, with a search for lower electronic states, in the DFT code, 3 runs (108 to 116 atoms): 12 to 23 s each on one H100.", "r²SCAN single point, with a search for lower electronic states, in the DFT code, 9 runs (116 to 117 atoms): 32 to 87 s each on one H200.", "RPBE single point, with a search for lower electronic states, in the DFT code, 4 runs (116 atoms): 21 to 32 s each on one H200.", "r²SCAN relaxation (116 atoms): 12 s on one H200."]}